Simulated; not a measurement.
{"formula": "BeS", "space_group": "R3m", "property": "a calculation that gave no result", "of": {"calculation": "the study of a defect", "settings": {"put": "Mg", "on": "Be", "light": true}}, "method": {"name": "the study of a defect, for the crystal as relaxed in r²SCAN", "program": "VASP 6.6.1"}, "notes": ["The remaining notes are on the crystal's structure and ground state.", "The gap in r²SCAN is typically 20 to 30% too narrow, by our tests."], "structure": {"cell": {"a": 3.442, "c": 168.76}, "sites": [["Be", "3a", 0, 0, 0], ["Be", "3a", 0, 0, 0.0334], ["Be", "3a", 0, 0, 0.0668], ["Be", "3a", 0, 0, 0.1168], ["Be", "3a", 0, 0, 0.1668], ["Be", "3a", 0, 0, 0.2167], ["Be", "3a", 0, 0, 0.2667], ["Be", "3a", 0, 0, 0.3167], ["Be", "3a", 0, 0, 0.3834], ["Be", "3a", 0, 0, 0.4335], ["Be", "3a", 0, 0, 0.4834], ["Be", "3a", 0, 0, 0.5334], ["Be", "3a", 0, 0, 0.5834], ["Be", "3a", 0, 0, 0.6334], ["Be", "3a", 0, 0, 0.6834], ["Be", "3a", 0, 0, 0.7501], ["Be", "3a", 0, 0, 0.8001], ["Be", "3a", 0, 0, 0.8501], ["Be", "3a", 0, 0, 0.9001], ["Be", "3a", 0, 0, 0.95], ["S", "3a", 0, 0, 0.0125], ["S", "3a", 0, 0, 0.0459], ["S", "3a", 0, 0, 0.0793], ["S", "3a", 0, 0, 0.1293], ["S", "3a", 0, 0, 0.1793], ["S", "3a", 0, 0, 0.2292], ["S", "3a", 0, 0, 0.2792], ["S", "3a", 0, 0, 0.3292], ["S", "3a", 0, 0, 0.396], ["S", "3a", 0, 0, 0.446], ["S", "3a", 0, 0, 0.4959], ["S", "3a", 0, 0, 0.5459], ["S", "3a", 0, 0, 0.5959], ["S", "3a", 0, 0, 0.6458], ["S", "3a", 0, 0, 0.6959], ["S", "3a", 0, 0, 0.7626], ["S", "3a", 0, 0, 0.8126], ["S", "3a", 0, 0, 0.8626], ["S", "3a", 0, 0, 0.9126], ["S", "3a", 0, 0, 0.9625]], "relaxed_in": "r²SCAN", "starting_structure": "a guess, made by putting other elements into another crystal's structure, and relaxing or resizing it with learned potentials"}, "ground_state": {"method": "r²SCAN", "program": "our DFT code", "energy_above_hull_meV_per_atom": 0, "magnetic_order": "none"}, "notes_on_the_results": {"notes": ["It was stopped before it finished."]}, "run_times": {"this_calculation": ["Our DFT code, r²SCAN single point (40 atoms, 49 k-points): 8 s on 16 vCPUs (Intel Xeon).", "Our DFT code, r²SCAN DFPT Γ-point phonons, permittivity and Born charges with their ground state (40 atoms, 49 k-points, 240-point k-mesh for the field's response in a reduced basis): 77 min on 16 vCPUs (Intel Xeon).", "Our DFT code, HSE06 single point with band energies (40 atoms, 49 k-points, bands at 1 k-point): 2.0 min on 32 vCPUs (Intel Xeon).", "Our DFT code, r²SCAN single point with band energies (40 atoms, 100 k-points, bands at 4 k-points): 27 s on 16 vCPUs (Intel Xeon).", "pydefect, finite-size charge corrections, 9 runs: 9 to 16 s each on 4 vCPUs, summing to 1.7 min."]}}